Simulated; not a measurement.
{"formula": "Ag3(PO4)2", "space_group": "P2_1/c", "property": "altermagnetism and spin splitting", "method": {"name": "r²SCAN", "program": "dft", "known_error": "Its classing of a given order agreed with a second analysis for all 137 antiferromagnets in our tests, so it is as sure as the calculated order and structure."}, "notes": ["These values belong to the calculated collinear order, which may well not be the real one, and another order would have others.", "The remaining notes are on the crystal's structure and ground state.", "r²SCAN can choose the wrong magnetic order, or give one to a crystal that really has none."], "caution": "The crystal's structure or ground state is in some doubt; see the notes after the results.", "structure": {"cell": {"a": 5.083, "b": 9.978, "c": 8.27, "beta": 125.44}, "sites": [["Ag", "2a", 0, 0, 0], ["Ag", "4e", 0.2066, 0.1259, 0.6553], ["P", "4e", 0.3386, 0.6773, 0.3435], ["O", "4e", 0.0954, 0.5831, 0.1691], ["O", "4e", 0.2257, 0.6798, 0.8095], ["O", "4e", 0.3249, 0.1725, 0.1241], ["O", "4e", 0.3813, 0.6154, 0.5307]], "relaxed_in": "r²SCAN", "starting_structure": "a guess, made by putting other elements into another crystal's structure, and relaxing or resizing it with learned potentials"}, "values": {"is_altermagnet": false, "largest_spin_moment_within_a_sphere_μB": 0.39, "best_other_order_less_best_altermagnet_meV_per_magnetic_atom": -18}, "ground_state": {"method": "r²SCAN", "program": "dft", "energy_above_hull_meV_per_atom": 21, "magnetic_order": "antiferromagnetic"}, "notes_on_the_results": {"notes": ["In the calculated order, spins are parallel out to 3.33 Å, and opposed in all of the Ag1–Ag2 pairs at 3.56 Å and in none at 3.78 Å. An element's sites are numbered as they come in the structure. The real crystal's pattern can be another.", "It isn't an altermagnet, since a translation takes one spin's atoms to the other's, which makes the two spins' bands the same at every k-point. Of the orders that were searched, the best altermagnet lies 18 meV per Ag higher. That compares the best order of each sort on the structure and k-points of the search's rougher runs, and so leaves out what each gains by relaxing.", "The remaining notes are on the crystal's structure and ground state.", "Without a U, the gap in r²SCAN of a compound with moments on an open d shell can be several times too narrow."]}}